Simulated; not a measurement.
{"property": "binding of a point defect to a dislocation", "host": "Pt", "host_structure": "fcc", "dislocation": "1/2⟨110⟩ 60° dislocation", "burgers_vector": "1/2⟨110⟩, 2.77 Å long", "line": "⟨110⟩", "glide_plane": "{111}", "defect": "interstitial O", "series": ["Interstitials at the 1/2⟨110⟩ 60° dislocation in Pt, by defect", "Interstitial O at the dislocations of Pt, by dislocation", "Interstitial O at the 1/2⟨110⟩ 60° dislocation in fcc elements, by host"], "definition": "The defect's energy in the perfect crystal less that at its best place found at the core, each over the same cell without it, so that a positive value means attraction. The defect is defined by the atoms added and removed, and may take any shape.", "cell": "A periodic cell of 630 atoms, 8.3 Å long along the line, has two straight dislocations of opposite sign. Each lies 22 Å from the nearest other, and the cell was strained to cancel its mean normal stresses across the line, which leaves shear stresses of up to 0.9 GPa. Like dislocations repeat every 42 Å on a glide plane, which makes a split or spread core narrower than a lone one. One dislocation takes the defect.", "method": "Plane-wave PAW DFT in our DFT code, at 0 K, with no vibrations or spin–orbit coupling. Every run has a cutoff of 330 eV (the middle of its fade, and below the program's default for many elements), with our DFT code's larger frozen core for Pt, and Gaussian smearing of 0.25 eV. PBEsol relaxed the structures, at its own lattice. The values in r²SCAN and RPBE are single points on those, scaled to each one's own volume. Each supercell's energy follows our DFT code's search for lower electronic states, magnetic ones included. The reference is a perfect supercell of 243 atoms with the same length along the line. Forces are under 0.02 eV/Å, with the atoms over 11 Å across the line from the defect held, on a 1×1×2 k-mesh that is shifted by a quarter step. Half-shifted meshes of 2×2×8 and 3×3×8 in the two cells, run from the same moments with no new search, change PBEsol's binding by -0.03 eV, which is added to each method's value. They also decide between places within 0.08 eV.", "search": "At the core the learned potential PET-MAD made 72 relaxations, from unlike hollows and other places and from random leaps. DFT relaxed 4 structures: the lowest of those. The perfect crystal was searched likewise, with 1 in DFT.", "known_errors": "This kind of calculation narrowly missed its check against measurements. r²SCAN gave 9 of 13 bindings within a factor of 1.5 (median error 18%), while H in Al, N in Fe, O in Ta and Ag in Al were 36 to 70% too weak. Differences between like cases had 13 of 16 signs right, but a median error of 53%, where 50% was allowed. That covers only the hosts Al, Fe, Ni, Cu, Ag, Ta and W. In a test with embedded-atom potentials, this cell bound a vacancy 15% more strongly in Al and 26% more strongly in Cu than a cell over twice as wide. In 5 DFT repeats, a line at least half as long again changed the binding by 0.015 eV (3%) on average. In 11 random cases, a search twice as wide and from another seed changed none by over 0.03 eV (3%). On nine bindings in Al, Cu, Mo and W, eight of them in smaller cells, r²SCAN in VASP differed by 0.012 eV (2%) on average, and by at most 0.035 eV (9%). On 27 in Al, Nb and Ta it differed by 0.029 eV (4%) on average, and most for Fe, whose moments differed too: by 0.12 eV (14%) in Ta, and by 0.23 eV in Nb, where our DFT code found no binding. In 58 tests of r²SCAN, PBEsol and RPBE on small cells, these settings gave forces within 0.5% of those at 600 eV with the default cores.", "binding_energy_eV": {"PBEsol": 1.24, "r²SCAN": 1.19, "RPBE": 1.11}, "agreement": "All find attraction. They span 0.13 eV, or 11% of their mean size.", "by_place": {"about": "PBEsol's binding at each unlike place that it relaxed, on the relaxations' mesh, plus the finer meshes' change of the best place's binding. So the other rows can be 0.1 eV off.", "columns": ["x from the core's middle (Å)", "y", "the clean site's volume (% over the crystal's)", "nearest atoms", "binding (eV)"], "rows": [[-2.6, 2.2, 4.6, "4 Pt at 2.02–2.14 Å", 1.24], [2.3, 2.2, 4.7, "4 Pt at 2.01–2.20 Å", 1.16], [1.9, 1.5, 3.7, "4 Pt at 2.01–2.18 Å", 1.1]]}, "structures_in_PBEsol": {"about": "Of the main states. Atoms are given in Å from the guest, with z along the line, and at the core y normal to {111}. The crystal's nearest neighbours are 2.77 Å apart. An interstitial's clean site is the six nearest atoms of the clean cell. A Löwdin charge depends on its basis, and suits only a comparison of the two places.", "clean_core": {"atoms_unlike_the_crystal's_by_common_neighbour_analysis_in_2.77_ang_of_line": {"hcp": 4, "other": 3}}, "at_the_core": {"ang_from_the_core's_middle": 3.4, "side": "away from the extra half-plane (stretched)", "clean_site's_Voronoi_volume_percent_over_the_crystal's": 4.6, "nearest_atoms": "4 Pt at 2.02–2.14 Å", "host_atoms_that_moved_over_0.3_bonds": 0, "Lowdin_charge_e": -0.66, "moment_added_to_the_cell_muB": 0.0, "atoms": ["O 0.00 0.00 0.00", "Pt 0.14 2.02 0.05", "Pt -2.03 -0.32 -0.07", "Pt 1.40 -0.34 -1.58", "Pt 1.42 -0.27 1.57", "Pt 0.65 -2.68 -0.24", "Pt 0.03 1.86 -2.70", "Pt -1.62 -2.59 1.24", "Pt -1.92 -0.26 2.70", "Pt 0.04 1.90 2.77", "Pt -1.62 -2.58 -1.53", "Pt -1.93 -0.26 -2.82", "Pt -2.44 2.00 1.36", "Pt -2.47 1.99 -1.39", "Pt 2.71 1.95 -1.24", "Pt 0.64 -2.60 2.54", "Pt 2.77 1.99 1.52", "Pt 3.78 -0.21 0.10", "Pt 2.90 -2.58 1.07", "Pt 0.65 -2.65 -2.97"]}, "in_the_perfect_crystal": {"nearest_atoms": "4 Pt at 1.97–1.98 Å", "host_atoms_that_moved_over_0.3_bonds": 0, "Lowdin_charge_e": -0.63, "moment_added_to_the_cell_muB": 0.0, "atoms": ["O 0.00 0.00 0.00", "Pt -0.97 0.69 -1.58", "Pt -0.97 0.68 1.58", "Pt -0.02 -1.98 0.00", "Pt 1.86 0.68 0.00", "Pt 2.38 -1.68 -1.38", "Pt 2.38 -1.68 1.38", "Pt -0.03 -1.68 -2.76", "Pt 1.57 0.59 -2.76", "Pt -0.03 -1.68 2.76", "Pt 1.58 0.59 2.77", "Pt -2.41 -1.69 -1.39", "Pt -2.41 -1.69 1.39", "Pt 0.79 2.84 -1.38", "Pt 0.78 2.84 1.39", "Pt -3.24 0.59 0.00", "Pt -1.63 2.86 0.00"]}}, "run_times": ["PBEsol relaxation of the host alone in the dipole's cell, with a search for lower electronic states, in our DFT code (630 atoms): 167 s on one H200.", "a search of a defect's sites and shapes, with the learned potential PET-MAD, 2 runs (243 to 630 atoms): 625 to 643 s each on 16 vCPUs (AMD EPYC).", "PBEsol relaxation of the defect in the dipole's cell, with a search for lower electronic states, in our DFT code, 4 runs (631 atoms): 161 to 177 s each on one H100.", "PBEsol single point of the host alone in the dipole's cell, on a finer mesh, in our DFT code (630 atoms): 90 s on one H200.", "PBEsol single point of the defect in the dipole's cell, on a finer mesh, in our DFT code (631 atoms): 186 s on one H100.", "r²SCAN single point of the defect in the dipole's cell, with a search for lower electronic states, in our DFT code (631 atoms): 275 s on one H100.", "r²SCAN single point of the host alone in the dipole's cell, with a search for lower electronic states, in our DFT code (630 atoms): 267 s on one H100.", "RPBE single point of the defect in the dipole's cell, with a search for lower electronic states, in our DFT code (631 atoms): 141 s on one H100.", "RPBE single point of the host alone in the dipole's cell, with a search for lower electronic states, in our DFT code (630 atoms): 136 s on one H100.", "PBEsol relaxation of the host alone in the perfect supercell, with a search for lower electronic states, in our DFT code (243 atoms): 576 s on 16 vCPUs (AMD EPYC).", "PBEsol relaxation of the defect in the perfect supercell, with a search for lower electronic states, in our DFT code (244 atoms): 27 s on one H100.", "PBEsol single point of the host alone in the perfect supercell, on a finer mesh, in our DFT code (243 atoms): 25 s on one H200.", "PBEsol single point of the defect in the perfect supercell, on a finer mesh, in our DFT code (244 atoms): 26 s on one H100.", "r²SCAN single point of the defect in the perfect supercell, with a search for lower electronic states, in our DFT code (244 atoms): 39 s on one H100.", "r²SCAN single point of the host alone in the perfect supercell, with a search for lower electronic states, in our DFT code (243 atoms): 1,167 s on 16 vCPUs (AMD EPYC).", "RPBE single point of the defect in the perfect supercell, with a search for lower electronic states, in our DFT code (244 atoms): 23 s on one H100.", "RPBE single point of the host alone in the perfect supercell, with a search for lower electronic states, in our DFT code (243 atoms): 668 s on 16 vCPUs (AMD EPYC)."]}